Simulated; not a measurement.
{"material": "Cmcm VB(111) on R-3m RbDyO₂(10-14)", "family": "metals on semiconductors and insulators", "design": {"substrate": "RbDyO2", "film": "VB", "fit": 1}, "method": "One abrupt interface between two stoichiometric slabs in vacuum, at 0 K, with the film strained to the substrate. Indices are on the axes of each space group's standard setting. Each crystal was relaxed beforehand in r²SCAN+rVV10 in VASP. The learned potential PET-MAD ranked its faces and endings, and with D3 chose the arrangement, and but for magnetic metals and some other magnets set the film's thinning and inner displacements and each slab's far face, which DFT holds as they are. r²SCAN+rVV10 in our DFT code (PAW, 480 eV, dipole correction) relaxed up to 6 Å on each side of the interface, and the same atoms of each slab alone, for up to three pairs of endings. The values are those of the pair with the highest work of separation less the cost of its two cuts, which is the potential's less what the bare slabs gain in DFT. Band edges are those of the unstrained bulk crystals in HSE06, plus any spin–orbit shift from r²SCAN in VASP, lined up by the atoms' potentials in each slab's middle, and followed to the interface along any field there.", "check_against_measurements": {"summary": "The barriers were compared with published measurements on 249 pairs, whatever face was measured and with a pair's two barriers related by its measured gap, and were 0.45 eV off for electrons and 0.53 for holes (root mean square), with the largest misses on wide gaps. Their differences between two substrates under one metal beat predicting none, though for electrons only narrowly without the gaps of over 5 eV, but those between two metals on one substrate didn't: they were 0.44 eV off against 0.38, though 70% of those measured at 0.2 eV or more had the right sign. The works were compared with those of 62 pairs, mostly from liquid drops on ceramics or glass and then raised by 28% (the median by which the solid metals' calculated surface energies exceed their liquids' measured surface tensions), and were 0.76 J/m² too high on average, most of all on nitrides, SiC and diamond, and their differences were worse than predicting none (1.04 against 0.54 J/m²). The dipole is unchecked. Where two metals' barriers were calculated to differ by 0.65 eV or more, the measured difference was typically a third of that, so a ranking of metals is the calculation's, and may not hold in real contacts. The 25 electron barriers that were calculated at 0.6 eV or less, with 1.5 eV or more for holes, were 0.5 eV too low on average. About a fifth of the library was added after this comparison: most of its magnets, ordered alloys and semimetals, every crystal of over 24 atoms, and those with Pr, Nd or a noble gas. Eleven electron barriers with those metals, seven of them Cr's, were then 0.77 eV off, or 0.43 without Cr on BN, which was 2.2 eV too low. Three more were stopped unfinished.", "properties": {"electron barrier": {"bar": "missed, with an error in a change of substrate of 0.63 eV, against a bar of 0.40 and 1.31 for predicting no change", "least_change_taken_as_resolved": "0.65 eV"}, "hole barrier": {"bar": "missed, with an error in a change of substrate of 0.80 eV, against a bar of 0.40 and 1.71 for predicting no change", "least_change_taken_as_resolved": "0.8 eV"}}, "failed": {"a barrier's change between two metals on one substrate": "an error of 0.44 eV, against a bar of 0.40 and 0.38 for predicting no change", "work of separation": "an error in a change of 1.04 J/m², against a bar of 0.45 and 0.54 for predicting no change"}}, "known_limit": "Against measurements of liquid metals on crystals with a gap, this method's works of separation did worse than predicting no change. They are those of ideal, clean faces, and can be many times the measured ones, above all on diamond, SiC and nitrides. Where our DFT code holds a lanthanide's 4f shell in the core, it uses pslibrary's PAW files with an added f projector. That projector was set by agreement with VASP, so a repeat in VASP isn't wholly independent.", "warnings": ["The 4f electrons of Dy are held in the core, as for a trivalent atom, by pslibrary's PAW files with an added f projector that was set by agreement with VASP.", "Nothing tests how far the two crystals would react in time, or whether this interface could be grown. Other faces, endings or oxygen contents can give very different values."], "caution": "Some of these results are doubtful; see the notes after them.", "substrate": {"formula": "RbDyO2", "space_group": "R-3m", "lattice_lengths_A": [3.466, 3.466, 19.428], "face": "(10-14)", "cells_in_the_ending": 1, "outer_planes_before_relaxing": "RbDyO, O at 0.5 Å, RbDyO at 2.7 Å", "on_the_relaxed_bare_face": "each element's outermost atom lies at a depth of 0.0 Å for Rb, 0.2 Å for O and 0.5 Å for Dy", "hse06_gap_eV": 5.04, "r2scan_rvv10_gap_without_spin_orbit_coupling_eV": 4.04, "spin_orbit_coupling_included": true, "bare_ionisation_energy_eV": 4.73, "bare_electron_affinity_eV": -0.31}, "film": {"formula": "VB", "space_group": "Cmcm", "lattice_lengths_A": [3.031, 7.999, 2.955], "face": "(111)", "cells_in_the_ending": 1, "outer_planes_before_relaxing": "VB, VB at 0.7 Å, VB at 2.1 Å, VB at 2.7 Å", "on_the_relaxed_bare_face": "each element's outermost atom lies at a depth of 0.0 Å for B and 0.2 Å for V", "note": "The lattice lengths are the unstrained crystal's, and the bare levels the strained film's.", "bare_work_function_eV": 4.73}, "fit": "3 cells of VB(111) on 2 of RbDyO₂(10-14), with [3-1-2] along [1-210], in 52.8 Å² and 136 atoms; the film is strained by +2.9% and −2.4% in the plane and +0.2% along its normal", "values": {"electron_barrier_eV": 1.16, "hole_barrier_eV": 3.88, "work_of_separation_J_per_m2": 1.37, "shortest_distance_across_A": 1.91, "interface_dipole_eV": 3.88}, "standard_errors": {}, "definitions": {"electron_barrier_eV": "The substrate's conduction edge less the Fermi level.", "hole_barrier_eV": "The Fermi level less the substrate's valence edge.", "work_of_separation_J_per_m2": "The energy to part the interface into two relaxed slabs, with the film still strained.", "shortest_distance_across_A": "The shortest distance between an atom of the substrate and one of the film.", "interface_dipole_eV": "How far joining raises the film's levels against the substrate's, from where a common vacuum level puts them."}, "search": ["the learned potential PET-MAD, with D3's dispersion, relaxed 32 placings, and has a work of separation of 1.41 J/m² for this one", "RbDyO₂ ends, before relaxing and in one cell of its face, in RbDyO, O at 0.5 Å, RbDyO at 2.7 Å", "VB ends, before relaxing and in one cell of its face, in VB, VB at 0.7 Å, VB at 2.1 Å, VB at 2.7 Å", "the potential has no spin, and was given Y in place of Dy"], "other_endings": [], "bonding": "shortest distance across 1.91 Å (V–O, the film's atom first); contacts within 1.17 times their covalent radii and 0.7 Å of both atoms' shortest: V–O 3.8 per nm² at 1.91–1.94 Å, B–Dy 3.8 per nm² at 2.65–3.01 Å, B–Rb 5.7 per nm² at 2.83–3.30 Å, V–Rb 5.7 per nm² at 3.29–3.43 Å, V–Dy 1.9 per nm² at 3.52 Å", "structure": {"cell_A": [[-6.933, 0.0, 0.0], [-3.466, -7.613, 0.0], [0.0, 0.0, 44.8]], "symbols": "O Rb Dy O O Rb Dy O O Rb Dy O O Rb Dy O O Rb Dy O O Rb Dy O O Rb Dy O O Rb Dy O O Rb Dy O O Rb Dy O O Rb Dy O O Rb Dy O O Rb Dy O O Rb Dy O O Rb Dy O O Rb Dy O B V V B B V V B B V V B B V V B B V V B B V V B B V V B B V V B B V V B B V V B B V V B B V V B B V V B B V V B B V V B B V V B B V V B B V V B", "substrate_atoms": 64, "positions_from_the_learned_potential_A": [[-3.47, -1.1, 6.87], [-5.19, -3.48, 6.58], [-5.2, -7.33, 7.13], [-3.47, -5.76, 7.23], [-5.2, -7.15, 9.3], [-3.46, -1.91, 9.52], [-3.47, -5.61, 9.51], [-5.2, -4.15, 9.8], [-3.47, -5.58, 11.85], [-5.2, -0.28, 12.1], [-5.2, -4.09, 12.1], [-3.47, -2.59, 12.35], [-5.2, -4.01, 14.4], [-3.47, -6.31, 14.65], [-3.47, -2.51, 14.65], [-5.2, -1.01, 14.9], [-3.47, -2.43, 16.96], [-5.2, -4.74, 17.21], [-5.2, -0.93, 17.21], [-3.47, -7.04, 17.46], [-5.2, -0.85, 19.51], [-3.47, -3.16, 19.76], [-3.47, -6.96, 19.76], [-5.2, -5.46, 20.01], [-3.46, -6.89, 22.09], [-5.15, -1.59, 22.36], [-5.2, -5.38, 22.29], [-3.45, -3.92, 22.7], [-5.3, -5.33, 24.52], [-6.89, -7.58, 24.85], [-6.94, -3.88, 24.9], [-5.09, -2.48, 25.39], [-6.94, -1.1, 6.87], [-1.72, -3.48, 6.58], [-8.67, -7.33, 7.13], [-6.94, -5.76, 7.23], [-8.67, -7.15, 9.3], [-6.93, -1.91, 9.52], [-6.93, -5.61, 9.51], [-8.67, -4.15, 9.8], [-6.93, -5.58, 11.85], [-1.73, -0.28, 12.1], [-8.67, -4.09, 12.1], [-6.93, -2.59, 12.35], [-8.67, -4.01, 14.4], [-6.93, -6.31, 14.65], [-6.93, -2.51, 14.65], [-1.73, -1.01, 14.9], [-6.93, -2.43, 16.96], [-8.67, -4.74, 17.21], [-1.73, -0.93, 17.21], [-6.93, -7.04, 17.46], [-1.73, -0.85, 19.51], [-6.93, -3.16, 19.76], [-6.93, -6.96, 19.76], [-8.67, -5.46, 20.01], [-6.94, -6.86, 22.05], [-1.78, -1.58, 22.39], [-8.66, -5.39, 22.31], [-6.96, -3.81, 22.6], [-8.58, -5.35, 24.65], [-6.86, -0.14, 24.88], [-3.49, -4.15, 25.04], [-1.91, -2.5, 25.51], [-3.72, -6.05, 38.22], [-2.37, -4.36, 38.01], [-8.58, -6.95, 37.63], [-7.26, -5.15, 37.62], [-8.5, -5.24, 36.22], [-3.72, -6.0, 36.03], [-6.46, -6.06, 35.65], [-8.59, -6.82, 35.46], [-9.86, -6.89, 34.17], [-8.52, -5.11, 34.0], [-4.34, -0.1, 33.59], [-6.47, -5.94, 33.42], [-7.74, -6.0, 32.13], [-9.88, -6.77, 31.97], [-2.23, -4.29, 31.53], [-7.83, -7.6, 31.4], [-5.63, -0.07, 30.12], [-7.77, -5.89, 29.92], [-3.56, -5.93, 29.53], [-2.25, -4.14, 29.25], [-6.95, -6.81, 28.0], [-9.1, -7.55, 27.99], [-8.39, -5.14, 27.53], [-3.57, -5.9, 27.36], [-7.18, -3.52, 38.22], [-5.84, -1.82, 38.01], [-5.12, -4.41, 37.63], [-3.79, -2.62, 37.62], [-5.04, -2.7, 36.22], [-7.18, -3.46, 36.03], [-2.99, -3.52, 35.65], [-5.13, -4.28, 35.46], [-6.39, -4.35, 34.17], [-5.06, -2.58, 34.0], [-4.34, -5.18, 33.59], [-3.01, -3.4, 33.42], [-4.28, -3.46, 32.13], [-6.41, -4.23, 31.97], [-5.7, -1.76, 31.56], [-4.36, -5.05, 31.39], [-5.63, -5.11, 30.1], [-4.28, -3.36, 29.89], [-7.04, -3.42, 29.52], [-5.71, -1.67, 29.33], [-3.51, -4.24, 27.88], [-5.62, -5.05, 27.93], [-4.97, -2.44, 27.23], [-6.98, -3.45, 27.44], [-3.72, -0.98, 38.22], [-5.84, -6.9, 38.01], [-1.65, -1.87, 37.63], [-0.33, -0.08, 37.62], [-1.57, -0.16, 36.22], [-3.72, -0.92, 36.03], [-6.46, -0.98, 35.65], [-1.66, -1.75, 35.46], [-2.93, -1.81, 34.17], [-1.59, -0.04, 34.0], [-7.81, -2.64, 33.59], [-6.47, -0.87, 33.42], [-0.81, -0.92, 32.13], [-2.94, -1.7, 31.96], [-5.69, -6.83, 31.57], [-7.83, -2.53, 31.38], [-2.15, -2.59, 30.06], [-0.83, -0.83, 29.9], [-3.58, -0.9, 29.56], [-5.73, -6.71, 29.4], [-6.94, -1.74, 27.95], [-2.08, -2.48, 27.43], [-4.91, -7.61, 27.68], [-3.56, -0.81, 27.47]], "relaxed_positions_A": [[-3.47, -1.1, 6.87], [-5.19, -3.48, 6.58], [-5.2, -7.33, 7.13], [-3.47, -5.76, 7.23], [-5.2, -7.15, 9.3], [-3.46, -1.91, 9.52], [-3.47, -5.61, 9.51], [-5.2, -4.15, 9.8], [-3.47, -5.58, 11.85], [-5.2, -0.28, 12.1], [-5.2, -4.09, 12.1], [-3.47, -2.59, 12.35], [-5.2, -4.01, 14.4], [-3.47, -6.31, 14.65], [-3.47, -2.51, 14.65], [-5.2, -1.01, 14.9], [-3.47, -2.43, 16.96], [-5.2, -4.74, 17.21], [-5.2, -0.93, 17.21], [-3.47, -7.04, 17.46], [-5.2, -0.85, 19.51], [-3.47, -3.16, 19.76], [-3.47, -6.96, 19.76], [-5.2, -5.46, 20.01], [-3.42, -6.88, 22.06], [-5.18, -1.58, 22.41], [-5.2, -5.38, 22.37], [-3.43, -3.96, 22.66], [-5.23, -5.23, 24.53], [-6.9, -7.52, 24.92], [-6.96, -3.75, 24.96], [-5.17, -2.45, 25.51], [-6.94, -1.1, 6.87], [-1.72, -3.48, 6.58], [-8.67, -7.33, 7.13], [-6.94, -5.76, 7.23], [-8.67, -7.15, 9.3], [-6.93, -1.91, 9.52], [-6.93, -5.61, 9.51], [-8.67, -4.15, 9.8], [-6.93, -5.58, 11.85], [-1.73, -0.28, 12.1], [-8.67, -4.09, 12.1], [-6.93, -2.59, 12.35], [-8.67, -4.01, 14.4], [-6.93, -6.31, 14.65], [-6.93, -2.51, 14.65], [-1.73, -1.01, 14.9], [-6.93, -2.43, 16.96], [-8.67, -4.74, 17.21], [-1.73, -0.93, 17.21], [-6.93, -7.04, 17.46], [-1.73, -0.85, 19.51], [-6.93, -3.16, 19.76], [-6.93, -6.96, 19.76], [-8.67, -5.46, 20.01], [-6.98, -6.88, 22.05], [-1.75, -1.6, 22.29], [-8.66, -5.37, 22.19], [-6.97, -3.92, 22.59], [-8.6, -5.23, 25.48], [-6.92, -0.03, 24.96], [-3.45, -3.85, 25.02], [-1.78, -2.41, 24.75], [-3.89, -6.07, 38.4], [-2.54, -4.38, 38.19], [-8.75, -6.97, 37.81], [-7.43, -5.18, 37.8], [-8.67, -5.26, 36.4], [-3.89, -6.02, 36.21], [-6.63, -6.08, 35.83], [-8.76, -6.84, 35.64], [-10.03, -6.91, 34.35], [-8.69, -5.13, 34.18], [-4.51, -0.12, 33.77], [-6.64, -5.96, 33.6], [-7.91, -6.02, 32.32], [-10.04, -6.79, 32.14], [-2.4, -4.31, 31.72], [-7.99, -7.61, 31.57], [-5.79, -0.07, 30.29], [-7.93, -5.9, 30.1], [-3.72, -5.95, 29.69], [-2.4, -4.19, 29.44], [-7.13, -6.78, 28.13], [-9.28, -7.54, 28.16], [-8.55, -5.11, 27.42], [-3.79, -5.91, 27.53], [-7.35, -3.54, 38.4], [-6.01, -1.84, 38.19], [-5.29, -4.43, 37.81], [-3.96, -2.64, 37.8], [-5.21, -2.72, 36.4], [-7.35, -3.48, 36.21], [-3.16, -3.54, 35.83], [-5.3, -4.31, 35.64], [-6.56, -4.37, 34.35], [-5.23, -2.6, 34.18], [-4.51, -5.2, 33.77], [-3.18, -3.43, 33.6], [-4.45, -3.48, 32.32], [-6.57, -4.25, 32.14], [-5.86, -1.78, 31.73], [-4.52, -5.07, 31.56], [-5.79, -5.13, 30.28], [-4.43, -3.37, 30.07], [-7.2, -3.44, 29.68], [-5.87, -1.66, 29.49], [-3.66, -4.24, 28.0], [-5.8, -5.02, 28.12], [-5.12, -2.45, 27.42], [-7.22, -3.38, 27.57], [-3.89, -1.0, 38.4], [-6.01, -6.92, 38.19], [-1.82, -1.89, 37.81], [-0.5, -0.1, 37.8], [-1.74, -0.18, 36.4], [-3.89, -0.94, 36.21], [-6.63, -1.0, 35.83], [-1.83, -1.77, 35.64], [-3.1, -1.83, 34.35], [-1.76, -0.06, 34.18], [-7.98, -2.66, 33.77], [-6.64, -0.89, 33.6], [-0.98, -0.95, 32.32], [-3.1, -1.72, 32.13], [-5.86, -6.85, 31.74], [-7.99, -2.54, 31.55], [-2.32, -2.61, 30.25], [-0.98, -0.83, 30.08], [-3.75, -0.9, 29.71], [-5.9, -6.71, 29.55], [-7.13, -1.72, 28.1], [-2.33, -2.47, 28.06], [-5.08, -7.6, 27.83], [-3.71, -0.79, 27.6]], "largest_force_eV_per_A": 0.057}, "notes_on_the_results": {"warnings": ["The slab of RbDyO₂ carries a field, by which its levels are put 0.25 eV lower at the interface than in its middle. The values are less sure for that."]}, "run_times": ["structure search with the learned potential PET-MAD and D3 (136 atoms): 249 s on 16 vCPUs (AMD EPYC).", "r²SCAN+rVV10 potentials and edges of a bulk crystal in our DFT code (4 atoms): 6 s on 16 vCPUs (AMD EPYC).", "HSE06 band edges of a bulk crystal in our DFT code (4 atoms): 16 s on 16 vCPUs (AMD EPYC).", "r²SCAN+rVV10 relaxation of a slab in our DFT code, 2 runs (136 atoms): 3,808 to 4,435 s each on 16 vCPUs (Intel Xeon).", "r²SCAN+rVV10 single point of a slab in our DFT code (136 atoms): 4,350 s on 16 vCPUs (Intel Xeon).", "r²SCAN+rVV10 relaxation of a slab in our DFT code, 2 runs (64 to 72 atoms): 79 to 89 s each on 16 vCPUs (Intel Xeon).", "r²SCAN+rVV10 single point of a slab in our DFT code, 2 runs (64 to 72 atoms): 114 to 198 s each on 16 vCPUs (Intel Xeon)."]}